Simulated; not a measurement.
{"film": "amorphous In–Zn oxide (In:Zn = 1:5)", "defect": "one F in place of an O", "series": "F atoms in place of O in amorphous In–Zn oxide (In:Zn = 1:5), from site to site", "method": "Plane-wave PAW DFT in our DFT code, at the one k-point (¼, ¼, ¼) and at the film's own fixed lattice. r²SCAN found the structures, with the middle of a smooth cutoff at 330 eV in the searches and then at 540 eV. HSE06, DD-PBE0 and HISS are single points at those structures, at 510 eV. DD-PBE0 has 1/ε∞ = 0.253 of exact exchange, by the film's calculated ε∞, and HISS is a double range-separated hybrid. An even number of electrons was relaxed without spin, and then tested for a lower magnetic state in r²SCAN, but not in the hybrids. \"HSE06, relaxed\" is no single point, but has each structure converged again in HSE06. At each charge DFT relaxed starting structures about the site. Where a first round of those gave a form of the wanted sort, with an even number of electrons, a learned potential proposed more. The lowest form of that sort was taken, which needn't be the lowest in the cell. Where hops were searched, it then settled, step by step, into any lower minimum that it reaches with its charge kept, either over less than 0.2 eV or, if that minimum is no hop away, by a way no higher than its lowest hop. The film wasn't annealed about it. At +1 it's the ion F⁻ at the chosen O's site, or within 2.5 Å of it. At −1, r²SCAN searched for a form that traps two further electrons on metals, of which one lies within 4.2 Å of that site or of the ion. Where there is none, or the level (+1/−1) lies over the conduction edge, it's a shallow donor as far as this search shows, and any such trap is at most metastable. Its starts had the ion at or beside its site, so that form and level are for an ion that has had no time to diffuse away. Parting into a neutral vacancy and a distant ion is often lower, and is estimated apart, where both were calculated. That adds the vacancy's formation energy to that of the added ion that is its cell's lowest in r²SCAN, with no interaction or barrier. Charge 0 wasn't searched, since all three traps of one electron that we tested gave it to the band in a larger cell. A hop moves the defect by over 1.5 Å, or changes which anions are bonded to each other. It keeps its charge all the way, and in r²SCAN has a barrier back of at least 0.15 eV. Ways on which the charge leaves for a band weren't aimed at, and don't count. A move of under 2.5 Å counts only if the ion both loses a metal and gains one. Changing places with an O was hardly searched. A hop may only cross the void that it's in, and leaving that can take several times as much, so the lowest doesn't show how mobile it is. Its hops were aimed at places between the film's atoms. Most leave its own site vacant, though an O may move in. Those by way of a second vacancy, which may be far lower, weren't searched. A hop's barrier is r²SCAN's highest saddle over the start, with no zero-point energy or correction for images. Where it has several, those within 0.1 eV of that one were tested too, and some lower ones, as where its prefactor is large. Its rate adds the waiting time over any of them that lengthens the wait by a quarter or more in some method. An untested one may still be the slowest. A rate is along that one way, and counts no time in any minimum but the start. A hop's end may fall further. A single hop may be undone, so these aren't the activation energies of diffusion. Climbing-image nudged elastic bands (NEBs) ran towards the likeliest neighbouring minima. A saddle was sought at each hump, and any that converged was relaxed down both sides, until saddles, or NEBs with no hump, joined the two ends, or a few rounds had run. The lowest hops found are given, with each sort of end in turn. Rates are from harmonic transition-state theory with quantum modes and no thermal expansion, times Skodje and Truhlar's tunnelling factor for a parabolic barrier. A prefactor is one saddle's rate divided by exp(−barrier/kT), so it includes the zero-point energy, which the barrier leaves out. Every method's rate has r²SCAN's prefactor, in which any other mode within 15 cm⁻¹ of zero counts as 15. The modes are the whole cell's, at the lower cutoff. Structures and charges are r²SCAN's. A way that was still unjoined after a few rounds of NEBs was dropped, unless those put it under every joined hop, in which case more were run. In, Ga and Zn count as bonded to O, F or N within 2.65, 2.35 and 2.5 Å, and to Cl within 0.35 more. Two anions are bonded within 2.1 Å, or 2.3 with Cl. A metal's count of O leaves out an added O₂. Its bond to O is broken or made if it passes that length by 0.15 Å on both sides.", "film's_making": "The film is modelled by 6 cubic, periodic and stoichiometric cells of 150 atoms, with no surface and no hydrogen of their own. A learned potential cooled each from a melt, at 30 K/ps from 1,900 to 700 K, at no pressure. Most compositions were cooled more slowly, but those like this one then tend to crystallise. 2 more of this film's cells were dropped for beginning to crystallise. r²SCAN relaxed the cells to zero pressure, though a cube keeps a shear stress of about 1 GPa, and aged them: it put a vacancy (neutral, and +2) or a proton at each O, or a hydride beside each metal atom, relaxed, undid that and relaxed again, and kept any form that was over 0.04 eV lower with no O–O or metal–metal bond. A wider search can still find lower ones. A sputtered or ALD film isn't made so, and its structure may differ.", "known_errors": "At 14 sites of seven such defects in two compositions, r²SCAN's search was repeated with about twice the starts and paths. Two, of F and Cl in an O's place, found lower starts and hadn't ended. Of the others' 14 lowest barriers, eight stayed within 0.05 eV, and six fell, by 3 to 23%, so a lower hop is often missed. Converged again in cells four times as large, in r²SCAN at the lower cutoff, 13 barriers moved by 0.06 eV (root mean square; 4% of their mean), and one of them by about 20%. Another, which moves 26 atoms, didn't converge there. At the same structures, 94 r²SCAN barriers, none of them O₂'s, differed in VASP by 0.05 eV (root mean square; 4% of their mean), and the oxide ion's by 9%. Against the RPA at the same structures, 131 barriers of F, Cl, N₂ and the oxide ion differed by 8% in r²SCAN, 4% in HSE06, 5% in DD-PBE0 and 14% in HISS (root mean squares, over their mean of 1.3 eV). These defects' prefactors weren't tested, and nor was the harmonic approximation.", "lab_check": "We know of no measured barrier or rate that is surely this defect's, so these values are unchecked.", "cell": {"atoms": "In12 Zn60 O78", "side_Å": 12.24, "film's_density_g/cm³": 5.92}, "site": "cell 2, site 143 (InZn3), an O that was chosen at random, apart from its cell's others", "charges": [{"charge": "+1", "start": {"it_is": "a fluoride ion", "its_anions": [{"atom": "F", "its_metals_(and_how_many_O_each_has)": "Zn at 2.14 Å (3 O), Zn at 2.15 Å (3 O), Zn at 2.17 Å (3 O), In at 2.56 Å (4 O)", "Bader_charge_e": -0.8}]}, "search": "18 relaxations at neighbouring places, 12 NEBs and 13 saddles, some of which may be the same", "hops": [{"hop": "F changes places with an O", "its_move_Å": 2.88, "its_metals": {"kept": "Zn", "lost": "InZn2", "gained": "Zn2"}, "from_its_site_at_the_start_and_the_end_Å": [0.2, 2.9], "an_O_ends_within_1_Å_of_where_it_was": true, "saddles_on_the_way": 2, "film's_change": {"furthest_move": "O by 2.96 Å", "move_over_0.5_Å": "1 O, 1 F and 3 Zn", "bonds_broken": "5 Zn–O", "bonds_made": "1 In–O and 3 Zn–O"}, "saddle": {"its_unstable_mode_moves_most": "O", "its_anions": [{"atom": "F", "its_metals_(and_how_many_O_each_has)": "Zn at 1.96 Å (3 O), Zn at 2.06 Å (4 O), Zn at 2.08 Å (3 O), Zn at 2.18 Å (3 O)", "Bader_charge_e": -0.79}], "moving_O's_metals": "Zn at 1.85 Å (3 O), In at 2.09 Å (5 O), Zn at 2.11 Å (4 O)", "atoms_within_3.5_Å_of_the_moving_O_xyz": "O 0.00 0.00 0.00; Zn 0.34 -1.81 0.13; In -1.19 1.27 1.15; Zn -0.90 0.75 -1.76; F 1.89 -1.07 -1.21; O -0.60 2.40 -0.72; Zn 1.19 0.11 2.38; Zn 2.56 0.78 -1.19; O -2.71 -0.12 -1.24; O -2.39 -0.34 1.91; O -1.31 -2.85 0.57; O 0.14 1.73 2.71; O 1.93 -2.84 0.35; O 0.19 -1.24 3.22; In -3.08 -1.64 0.22", "imaginary_wavenumber_cm⁻¹": 73}, "end": {"it_is": "a fluoride ion", "its_anions": [{"atom": "F", "its_metals_(and_how_many_O_each_has)": "Zn at 1.98 Å (3 O), Zn at 2.08 Å (3 O), Zn at 2.26 Å (4 O)", "Bader_charge_e": -0.81}]}, "end_over_the_start_eV": {"r²SCAN": -0.34, "HSE06": -0.39, "DD-PBE0": -0.39, "HISS": -0.48}, "barrier_eV": {"r²SCAN": 1.93, "HSE06": 1.94, "DD-PBE0": 1.93, "HISS": 1.86, "HSE06, relaxed": 1.94}, "barrier's_range_across_methods": {"eV": 0.08, "percent_of_their_mean": 4}, "zero-point_change_eV": 0.05, "rates": {"100 °C": {"prefactor_THz": 3.5, "log10_of_the_rate_per_second": {"r²SCAN": -13.5, "HSE06": -13.6, "DD-PBE0": -13.5, "HISS": -12.6, "HSE06, relaxed": -13.6}, "range_in_decades": 1.1}, "250 °C": {"prefactor_THz": 4.9, "log10_of_the_rate_per_second": {"r²SCAN": -5.9, "HSE06": -6.0, "DD-PBE0": -5.9, "HISS": -5.2, "HSE06, relaxed": -6.0}, "range_in_decades": 0.8}, "400 °C": {"prefactor_THz": 5.6, "log10_of_the_rate_per_second": {"r²SCAN": -1.7, "HSE06": -1.8, "DD-PBE0": -1.7, "HISS": -1.2, "HSE06, relaxed": -1.8}, "range_in_decades": 0.6}}, "notes": ["At the end, relaxing in HSE06 led to another structure, with a move of 0.6 Å, so that has no value."]}], "barriers_of_the_other_hops_that_were_found,_in_r²SCAN_at_the_lower_cutoff_eV": [2.03, 2.42, 2.73, 2.99, 3.18], "notes": ["r²SCAN's search also met a minimum 0.38 eV under the start, with the defect 3.2 Å away and 3 of the atoms moved by over 0.5 Å."]}], "note_on_the_runs": "A run of rough relaxations has up to four, with the time of all and the steps of the longest.", "run_times": ["rough r²SCAN relaxations of a search, in our DFT code, 5 runs (150 atoms): 281 to 1,152 s each on 4 vCPUs (AMD EPYC, AMD EPYC 9755).", "rough r²SCAN bands, with their saddles and descents, in our DFT code, 12 runs (150 atoms): 323 to 4,144 s each on 4 vCPUs (AMD EPYC, AMD EPYC 9755, Intel Xeon).", "r²SCAN saddle search and single point, in our DFT code (150 atoms): 239 s on 8 vCPUs (AMD EPYC 9755).", "single points in HSE06, DD-PBE0, HISS, with the search for lower states, in our DFT code, 2 runs (150 atoms): 34 to 43 s each on one H100.", "HSE06 saddle search and single point, in our DFT code (150 atoms): 22 s on one H100.", "r²SCAN relaxation and single point, in our DFT code (150 atoms): 170 s on 8 vCPUs (AMD EPYC).", "HSE06 relaxation and single point, in our DFT code (150 atoms): 25 s on one H100.", "the whole cell's rough r²SCAN force constants, by finite differences, in our DFT code, 2 runs (150 atoms): 144 to 146 s each on one H100."]}